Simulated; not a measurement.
{"material": "amorphous Ge₃₉Te₆₁", "family": "chalcogenide glasses", "design": {"Ge": 39, "As": 0, "Sb": 0, "Si": 0, "Ga": 0, "chalcogens": {"Te": 100}}, "nominal_atomic_percent": {"Ge": 39, "Te": 61.0}, "method": "One small cell of this glass, which a learned potential quenched from the melt. r²SCAN-D3 in the DFT code relaxed the atoms without spin, in a cell whose volume the potential had set, and HSE06 was run on the result. A gap lies between a cell's highest filled and lowest empty levels at Γ. The gap without tail states leaves about four orbitals per hundred atoms out of each band. The formation energy is from the elements' crystals, with no correction. The quench is many orders of magnitude faster than any real melt's, and the glass has no hydrogen or pores, so a deposited film may be denser or lighter. This composition may crystallise or unmix when it is really melted. In tests r²SCAN-D3 lowered the potential's resting cells by 20 to 75 meV/atom, so the potential's structures are approximate.", "check_against_measurements": "None of these values has been checked against measurements.", "atoms_in_the_cell": {"Ge": 31, "Te": 48}, "shows_crystalline_order": false, "formation_energy_ev_per_atom": 0.047, "r2scan_gap_ev": 0.38, "r2scan_gap_without_tail_states_ev": 0.959, "hse06_gap_ev": 0.645, "hse06_gap_without_tail_states_ev": 1.263, "relaxation": {"converged": true, "steps": 19, "energy_change_ev": -3.533, "largest_force_left_ev_per_angstrom": 0.054}, "structure_from_the_learned_potential": {"cubic_cell_side_angstrom": 13.692, "positions_angstrom": {"Ge": [[6.234, 9.269, 13.403], [12.881, 9.957, 0.77], [0.597, 12.034, 3.688], [9.156, 12.081, 5.419], [8.573, 11.329, 2.074], [11.84, 13.516, 9.066], [0.146, 3.551, 4.811], [2.798, 4.109, 7.757], [6.926, 1.52, 13.432], [9.384, 13.388, 8.805], [3.39, 3.284, 11.999], [7.021, 7.682, 9.35], [1.449, 4.186, 1.317], [4.804, 9.483, 6.983], [2.462, 1.836, 2.019], [10.916, 3.305, 1.768], [12.94, 6.103, 7.573], [10.805, 12.749, 12.803], [10.441, 7.561, 10.369], [9.352, 2.334, 10.909], [12.081, 6.364, 0.247], [5.908, 4.192, 5.303], [3.384, 8.039, 8.46], [4.852, 8.166, 2.877], [5.712, 4.905, 1.499], [3.022, 11.828, 9.559], [5.885, 1.623, 8.043], [2.82, 11.554, 0.361], [0.128, 0.485, 7.473], [13.327, 10.022, 8.047], [11.813, 12.946, 3.25]], "Te": [[8.458, 13.343, 11.302], [7.354, 8.355, 2.048], [0.204, 9.487, 3.145], [13.126, 4.07, 13.255], [11.486, 5.998, 2.798], [3.422, 5.4, 13.602], [1.753, 0.396, 9.625], [2.195, 2.286, 5.921], [10.509, 10.38, 3.982], [8.281, 5.125, 4.766], [0.971, 11.837, 6.388], [5.026, 11.934, 7.891], [3.088, 12.816, 2.777], [10.866, 0.363, 5.49], [1.695, 9.474, 9.861], [5.441, 4.472, 7.908], [4.251, 12.26, 11.885], [0.191, 8.009, 13.085], [7.006, 8.121, 6.72], [9.733, 6.787, 12.922], [2.103, 1.325, 13.132], [12.053, 11.128, 10.099], [8.774, 3.563, 13.374], [0.246, 12.144, 13.574], [8.724, 5.722, 9.389], [8.903, 2.749, 3.563], [1.663, 3.917, 10.102], [8.573, 2.017, 7.893], [3.679, 9.711, 4.661], [6.989, 12.393, 4.095], [0.668, 5.807, 3.353], [8.71, 11.11, 7.759], [4.739, 6.942, 10.399], [10.359, 10.103, 13.639], [11.956, 1.524, 11.068], [5.307, 2.243, 1.867], [9.824, 0.135, 1.444], [11.92, 3.914, 6.544], [1.875, 6.473, 6.866], [3.503, 8.923, 0.596], [5.672, 1.582, 5.3], [12.625, 5.945, 10.124], [11.774, 8.254, 6.73], [7.741, 9.668, 10.865], [6.431, 11.856, 0.371], [13.199, 1.832, 2.889], [4.192, 5.56, 3.743], [5.741, 2.629, 11.221]]}}, "structure_relaxed_by_dft": {"cubic_cell_side_angstrom": 13.692, "positions_angstrom": {"Ge": [[6.539, 8.621, 13.16], [12.765, 9.943, 0.973], [0.556, 12.372, 3.167], [9.024, 12.217, 5.506], [8.275, 10.618, 2.329], [11.838, 13.586, 9.066], [0.253, 3.878, 4.677], [3.048, 4.073, 7.633], [6.482, 1.361, 13.519], [9.387, 13.468, 8.93], [3.383, 3.342, 11.985], [7.062, 7.593, 9.246], [1.483, 4.149, 1.314], [4.773, 9.492, 6.95], [2.778, 1.805, 2.198], [11.13, 2.785, 1.734], [13.164, 6.308, 7.776], [10.948, 12.984, 12.516], [10.49, 7.576, 10.365], [9.199, 2.44, 11.07], [11.916, 6.364, 0.218], [5.625, 3.491, 4.898], [3.378, 8.092, 8.455], [4.728, 8.521, 3.0], [5.489, 5.392, 1.175], [2.69, 11.817, 9.62], [5.944, 1.481, 8.278], [3.053, 11.604, 0.32], [13.635, 0.783, 7.461], [13.296, 10.315, 7.976], [11.666, 12.626, 3.454]], "Te": [[8.416, 13.45, 11.379], [7.342, 8.18, 2.807], [0.196, 9.659, 3.286], [13.136, 4.141, 13.333], [11.559, 6.288, 2.816], [3.129, 5.599, 13.338], [1.774, 0.585, 9.495], [2.42, 2.629, 5.524], [10.5, 10.397, 4.394], [8.222, 4.444, 4.849], [0.623, 12.116, 6.361], [4.963, 11.722, 8.26], [3.84, 12.889, 2.431], [10.707, 0.544, 5.372], [1.442, 9.331, 9.696], [5.63, 4.181, 7.704], [4.301, 11.787, 11.683], [13.502, 8.187, 12.925], [6.9, 8.089, 6.675], [9.691, 6.326, 12.64], [2.068, 1.491, 13.239], [12.171, 11.211, 10.171], [8.594, 3.048, 0.12], [0.358, 12.139, 0.209], [8.84, 5.735, 9.154], [8.801, 2.337, 3.241], [1.749, 3.694, 9.887], [8.621, 2.072, 7.995], [3.533, 10.037, 4.776], [7.054, 12.495, 3.827], [0.66, 6.137, 3.207], [8.481, 11.304, 7.85], [4.706, 6.89, 10.277], [10.152, 10.239, 0.38], [11.893, 1.622, 11.09], [5.326, 2.762, 1.928], [10.308, 0.108, 1.392], [12.044, 4.406, 6.369], [2.063, 6.421, 6.82], [3.439, 8.97, 0.753], [5.548, 0.827, 5.59], [12.705, 5.833, 10.228], [12.082, 8.381, 6.706], [7.744, 9.489, 10.835], [6.802, 11.192, 0.177], [13.319, 1.859, 3.21], [4.186, 6.019, 3.524], [5.893, 3.124, 11.498]]}}, "run_times": ["a learned potential's quench at 0.5 K/ps in LAMMPS, 4 melts to a run, 4 runs (400 atoms): 4,100 to 7,292 s each on 4 vCPUs (AMD EPYC, Intel Xeon).", "a learned potential's quench of 6 small cells in LAMMPS (80 atoms): 194 s on 4 vCPUs (AMD EPYC).", "r²SCAN-D3 relaxation, 6 runs (79 to 80 atoms): 192 to 386 s each on 16 vCPUs (AMD EPYC).", "r²SCAN-D3 single point, 6 runs (79 to 80 atoms): 9 to 18 s each on 16 vCPUs (AMD EPYC, Intel Xeon).", "HSE06 single point, 6 runs (79 to 80 atoms): 26 to 116 s each on 16 vCPUs (AMD EPYC)."]}